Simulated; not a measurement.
{"formula": "Ba5As3H", "space_group": "P6_3/mcm", "property": "effective masses", "method": {"name": "r²SCAN+rVV10 without spin–orbit coupling or phonons, as the bare bands' conductivity masses, averaged over each edge's carriers at 300 K", "program": "The DFT code and BoltzTraP2 26.3.1", "known_error": "In our tests against HSE06 with spin–orbit coupling, r²SCAN's mean masses were 8% off for the electrons of 12 semiconductors and 13% off for the holes of nine, which were mostly too light."}, "notes": ["A carrier's mass is the harmonic mean over directions.", "The distance to the next band is the least at one k-point, among the states within 0.1 eV of the edge."], "caution": "The crystal's structure or ground state is in some doubt; see the notes after the results.", "values": {"electron_mass_mₑ": 0.6, "electron_masses_by_direction_mₑ": {"in the ab plane": 0.95, "along c": 0.35}, "electron_density_of_states_mass_mₑ": 1.5, "effective_density_of_conduction_states_at_300_K_per_cm3": 4.6e+19, "conduction_bottom_at": "Γ", "distance_to_the_next_conduction_band_eV": 0.0, "hole_mass_mₑ": 0.32, "hole_masses_by_direction_mₑ": {"in the ab plane": 0.44, "along c": 0.2}, "hole_density_of_states_mass_mₑ": 0.32, "effective_density_of_valence_states_at_300_K_per_cm3": 4.5e+18, "valence_top_at": "Γ", "distance_to_the_next_valence_band_eV": 0.45}, "structure": {"cell": {"a": 9.435, "c": 7.482}, "sites": [["Ba", "4d", "1/3", "2/3", 0], ["Ba", "6g", 0.2504, 0, 0.25], ["As", "6g", 0.6065, 0, 0.25], ["H", "2b", 0, 0, 0]], "relaxed_in": "r²SCAN+rVV10", "starting_structure": "a guess, made by putting other elements into another crystal's structure, and relaxing or resizing it with learned potentials"}, "ground_state": {"method": "r²SCAN+rVV10", "program": "dft", "energy_above_hull_meV_per_atom": 0, "magnetic_order": "none"}, "notes_on_the_results": {"notes": ["The remaining notes are on the crystal's structure and ground state.", "At its size, the gap in r²SCAN+rVV10 is typically 20 to 40% too narrow, by our tests, and can be under half the real one."]}, "run_times": {"this_property": ["r²SCAN+rVV10 single point with band energies, 6 runs (18 atoms, 80 k-points): from 8 s (bands at 20 k-points) to 73 s (bands at 320 k-points) on 16 vCPUs, summing to 3.2 min.", "BoltzTraP2, band interpolation and Boltzmann transport (18 atoms, 5 bands, 271 irreducible k-points): 12 s on 4 vCPUs (Intel Xeon).", "Together these used 52 vCPU-minutes."]}}